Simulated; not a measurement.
{"formula": "Cu2CrTe4", "space_group": "I-42m", "property": "phonon spectrum", "method": {"name": "harmonic phonons by finite displacements in r²SCAN+rVV10", "program": "The DFT code for the forces and phonopy 4.13 for the dynamical matrices, with our own scripts for the force constants, their interpolation and the sums", "known_error": "In our tests on crystals that r²SCAN makes magnetic metals, the highest optical frequency at Γ, without any longitudinal shift, was typically 4% from the measured one and at worst 19% (12 crystals), but it gave a stable ferromagnet (hcp Co) a large imaginary mode in two programs. Those tests had phonopy's usual interpolation, and not this one, which hasn't been tested against measurement. It's least sure for the softest sound waves, which it can make too stiff or too soft, and so for the displacements, above all in layers, chains or molecules."}, "notes": ["The force constants are from frozen waves at 6 distinct wavevectors, on a superlattice that is at least 11 Å across. The softest waves were calculated again with more k-points.", "Its magnetic state has less symmetry than its space group, as has any distortion that comes with it, which can split modes, and where it makes two kinds of one named point, the softer is listed.", "The electrons are smeared by 0.15 eV, which weakens any anomaly that comes from the Fermi surface.", "The sums over the modes are given whether or not the crystal survives to each temperature, and leave out anharmonicity, thermal expansion, the electrons' part and the spins' part.", "The k-points can move a metal's low modes far: in our tests a denser mesh raised one by half in one metal, and made a large imaginary one real in another.", "An instability that the Fermi surface causes between the calculated wavevectors could be missed, as could a weak one to a uniform strain.", "The Debye temperature is that of a Debye spectrum with the same mean frequency, and can lie far from the usual one, which rests on the sound waves.", "Wavevectors q are in the reciprocal axes of the conventional cell.", "The values leave out spin–orbit coupling.", "The remaining notes are on the crystal's structure and ground state.", "r²SCAN+rVV10 can give a metal moments that are too large, or that the real one lacks, and can choose the wrong order."], "caution": "Some of these results are doubtful; see the notes after them.", "values": {"has_imaginary_modes": false, "highest_frequency_cm-1": 286, "optical_frequencies_at_gamma_cm-1": [53, 55, 58, 65, 75, 90, 96, 132, 136, 166, 170, 180, 182, 183, 195, 270, 272, 282], "frequencies_at_zone_boundary_cm-1": {"q = (0, 0, 1)": [25, 26, 43, 48, 49, 60, 67, 73, 91, 98, 131, 137, 166, 170, 179, 182, 182, 195, 269, 276, 286], "q = (1/2, 0, 1/2)": [28, 35, 44, 50, 59, 62, 64, 65, 96, 97, 118, 133, 169, 173, 178, 180, 191, 192, 258, 268, 284], "q = (1/2, 1/2, 0)": [37, 39, 48, 52, 62, 64, 68, 68, 71, 102, 122, 129, 168, 178, 180, 187, 192, 195, 260, 265, 272]}, "dispersion_cm-1": {"(ζ, 0, 0)": {"ζ = 0": [0, 0, 0, 53, 55, 58, 65, 75, 90, 95, 132, 136, 166, 170, 180, 182, 183, 195, 270, 272, 282], "ζ = 1/4*": [20, 23, 38, 45, 55, 60, 63, 72, 92, 96, 127, 134, 167, 173, 176, 181, 187, 194, 265, 269, 283], "ζ = 1/2*": [27, 37, 45, 53, 56, 59, 64, 67, 96, 97, 118, 133, 169, 173, 177, 180, 191, 192, 259, 268, 284], "ζ = 3/4*": [33, 37, 39, 49, 52, 59, 65, 73, 93, 97, 126, 134, 167, 173, 176, 182, 187, 194, 268, 268, 286], "ζ = 1": [25, 26, 43, 48, 49, 60, 67, 73, 91, 98, 131, 137, 166, 170, 179, 182, 182, 195, 269, 276, 286]}, "(ζ, ζ, 0)": {"ζ = 0": [0, 0, 0, 53, 55, 58, 65, 75, 90, 95, 132, 136, 166, 170, 180, 182, 183, 195, 270, 272, 282], "ζ = 1/8*": [15, 20, 27, 50, 52, 60, 64, 74, 90, 96, 131, 134, 168, 172, 178, 181, 186, 195, 269, 270, 281], "ζ = 1/4*": [30, 34, 42, 46, 55, 58, 66, 72, 87, 99, 127, 131, 169, 175, 178, 181, 189, 195, 266, 269, 278], "ζ = 3/8*": [38, 42, 43, 48, 57, 63, 67, 70, 79, 102, 124, 129, 169, 178, 179, 184, 191, 195, 262, 266, 274], "ζ = 1/2": [37, 39, 48, 52, 62, 64, 68, 68, 71, 102, 122, 129, 168, 178, 180, 187, 192, 195, 260, 265, 272]}, "(0, 0, ζ)": {"ζ = 0": [0, 0, 0, 53, 55, 58, 65, 75, 90, 95, 132, 136, 166, 170, 180, 182, 183, 195, 270, 272, 282], "ζ = 1/4*": [9, 10, 16, 53, 54, 58, 64, 75, 90, 96, 132, 136, 166, 170, 179, 182, 183, 195, 270, 272, 282], "ζ = 1/2*": [17, 18, 30, 51, 53, 60, 64, 75, 90, 97, 132, 136, 166, 170, 179, 182, 183, 195, 269, 274, 284], "ζ = 3/4*": [23, 24, 40, 49, 50, 60, 66, 74, 91, 98, 132, 137, 166, 170, 179, 182, 183, 195, 269, 275, 285], "ζ = 1": [25, 26, 43, 48, 49, 60, 67, 73, 91, 98, 131, 137, 166, 170, 179, 182, 182, 195, 269, 276, 286]}}, "density_of_states": {"bin_width_cm-1": 20, "percent_of_modes": [1, 8, 18, 12, 7, 3, 9, 0, 14, 14, 0, 0, 1, 12, 2]}, "mean_frequency_cm-1": 131, "mean_frequency_by_element_cm-1": {"Cu": 150, "Cr": 232, "Te": 96}, "debye_temperature_of_the_mean_frequency_K": 251, "widest_gap_cm-1": 63, "branch_groups": [{"branches": 10, "range_cm-1": [0, 104], "kinetic_energy_percent": {"Te": 80, "Cu": 16}}, {"branches": 2, "range_cm-1": [118, 137], "kinetic_energy_percent": {"Te": 96}}, {"branches": 6, "range_cm-1": [166, 195], "kinetic_energy_percent": {"Cu": 70, "Te": 26}}, {"branches": 3, "range_cm-1": [258, 286], "kinetic_energy_percent": {"Cr": 76, "Te": 19}}], "zero_point_energy_meV_per_atom": 24.4, "vibrational_free_energy_meV_per_atom": {"50 K": 23, "100 K": 16, "200 K": -12, "298 K": -50, "600 K": -212, "1000 K": -486}, "vibrational_entropy_J_per_K_mol_atoms": {"50 K": 8.3, "100 K": 18.6, "200 K": 33.0, "298 K": 42.3, "600 K": 59.3, "1000 K": 72.0}, "isochoric_heat_capacity_J_per_K_mol_atoms": {"50 K": 11.3, "100 K": 18.2, "200 K": 22.7, "298 K": 23.9, "600 K": 24.7, "1000 K": 24.8}, "isochoric_specific_heat_at_298_K_J_per_g_K": 0.242, "mean_on_site_force_constant_N_per_m": {"Cu": 97, "Cr": 183, "Te": 98}, "rms_displacement_along_one_axis_at_298_K_Å": {"Cu": 0.133, "Cr": 0.113, "Te": 0.135}, "rms_displacement_along_one_axis_at_0_K_Å": {"Cu": 0.05, "Cr": 0.045, "Te": 0.045}, "rms_displacement_by_axis_at_298_K_Å": {"Cu": {"c": 0.146, "perpendicular to c": 0.126}, "Cr": {"c": 0.125, "perpendicular to c": 0.106}, "Te": {"c": 0.136, "perpendicular to c": 0.134}}}, "structure": {"cell": {"a": 5.635, "c": 11.615}, "sites": [["Cu", "4c", 0, 0.5, 0], ["Cr", "2a", 0, 0, 0], ["Te", "8i", 0.2507, 0.2507, 0.1353]], "relaxed_in": "r²SCAN+rVV10", "starting_structure": "a guess, made by putting other elements into a structure that a learned potential had relaxed, and scaling its cell"}, "ground_state": {"method": "r²SCAN+rVV10", "program": "dft", "energy_above_hull_meV_per_atom": 193, "magnetic_order": "antiferromagnetic"}, "notes_on_the_results": {"notes": ["For the interpolation, each force constant is shared among its pair's periodic images, with weights that fall as the seventh power of their distance, and the shares are then adjusted to meet Born and Huang's conditions of rotational invariance and zero stress. That leaves the modes at the superlattice's own wavevectors as they were calculated.", "The zone's boundary is listed only where a wave doubles the cell. The softest mode there has 75% of its kinetic energy on Te and 18% on Cu, and moves the atoms mostly perpendicular to c.", "The displacements are rough, since they rest on long waves that slide layers, chains or molecules past one another.", "The forces are those of its calculated antiferromagnetic order at 0 K.", "The dispersion's lines are in the reciprocal axes of the conventional cell, and run from Γ up to the wave that doubles the primitive cell. A point with * is interpolated, which is least sure for the lowest branches, and can make a real mode imaginary, or an imaginary one real. The moments make some equivalent directions unlike. Each line is only one of those, and its indices don't say which.", "The remaining notes are on the crystal's structure and ground state.", "In its magnetic order, a distortion strains the crystal by up to 1.6% and shifts atoms by up to 0.02 Å, which is averaged out in the structure that is given."]}, "run_times": {"this_property": ["r²SCAN+rVV10 single point, 114 runs (spin-polarised): from 77 s (14 atoms, 240 k-points) to 6.7 min (28 atoms, 256 k-points) on 16 vCPUs (AMD EPYC), summing to 6.6 h.", "phonopy, phonon spectrum and thermal properties from given force constants (7 atoms): 3 s on 4 vCPUs (AMD EPYC).", "phonopy, phonon spectrum and thermal properties from given force constants (7 atoms): 1 s on 1 vCPU (Intel Xeon).", "phonopy, phonon density of states from given force constants (7 atoms): 1 s on 1 vCPU (Intel Xeon).", "phonopy, phonon dispersion from given force constants (7 atoms): 1 s on 1 vCPU (Intel Xeon).", "Together these used 106 vCPU-hours."]}}